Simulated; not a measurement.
{"title": "Ordered monolayers of R–COOH (R = 1H,1H,2H,2H-perfluorodecyl) on bare TiN(100)", "method": "Plane-wave PAW DFT in VASP 6.6.1, at 0 K with no vibrations. rev-vdW-DF2 relaxed the structures, and r²SCAN+rVV10, optB88-vdW and BEEF-vdW are single points on those. The three vdW-DFs use VASP's recommended PAW datasets at 500 eV, and r²SCAN+rVV10 harder ones at 600 eV. The single points have real-space projectors, a dipole correction and on a metal a finer mesh of k-points than the relaxations. Smearing is Gaussian, of 0.15 eV on a metal and otherwise 0.03, and energies are extrapolated to none. At each density, rigid molecules with extended chains were packed from random starts, the learned potential PET-MAD-S with D3 relaxed and varied the best of those, and DFT relaxed the lowest few. The free molecule is the lowest of up to four conformers, with its chain extended.", "known_errors": "This kind of calculation missed our marks against measured monolayers, each of which was compared at its measured density, or else at the one with the lowest energy per molecule. For 33 layers the change of work function was off by 0.5 to 0.6 eV (69 to 87%, by the functional), mostly too negative, which is about as poor as guessing one value. Only 8 of those were measured from a clean face, and there rev-vdW-DF2 was off by 0.4 eV (56%). The tilts of 22 were off by 23° (109%), mostly too large. The thicknesses of 13 were off by 18%, and the densities of 18 by 19%, both mostly too small. The energies are unchecked. A second, harder search of 55 random layers found a packing over 0.1 eV lower for 3 of them, by up to 0.3 eV (16%). It moved their changes of work function, which depend strongly on the packing, by about 0.14 eV (12%) on average, and by up to 1.6 eV. Finer k-points moved 16 layers' energies by at most 0.02 eV (0.3% on average). The layer is a perfect crystal with at most three molecules in its cell, on a flat face. So small a cell can space the heads unevenly, which overstates a layer's crowding. A real layer has disordered chains, domains and pinholes, and may rebuild the face, as thiolates do on Cu, Ag and Au by binding adatoms. The search started from the stated form of the head, with acidic protons free to move, so another form may be lower. No barrier to forming the layer, or to its falling apart, was calculated. The energies leave out the entropy that a gas loses on binding, and any solvent, so they don't by themselves say which density forms. ", "face": {"name": "bare TiN(100)", "made": "The slab was cut from the bulk crystal, with 4 atomic layers. The lowest 2 are held at the bulk's places. It keeps the lattice constants of r²SCAN+rVV10, and was relaxed again in each layer's own cell."}, "molecule": {"formula": "C₁₁H₅F₁₇O₂", "smiles": "OC(=O)CCC(F)(F)C(F)(F)C(F)(F)C(F)(F)C(F)(F)C(F)(F)C(F)(F)C(F)(F)F", "R": "1H,1H,2H,2H-perfluorodecyl"}, "equation": "R–COOH → RCOO* + ½ H₂", "notation": "* marks what is on the face, and a negative energy is downhill from the clean face and the gas. A tilt is from the face's normal, and the thickness runs from the clean face's highest atom to each molecule's highest, both other than H, and is averaged over the cell's molecules. The change of work function is that of the vacuum level over the face, against that under the slab.", "layers": [{"molecules_per_nm²": 3.74, "area_per_molecule_Å²": 26.8, "molecules_in_the_cell": 2, "k_points": "5×7", "energy_of_the_equation_per_molecule_eV": {"rev-vdW-DF2": -2.8, "r²SCAN+rVV10": -3.33, "optB88-vdW": -3.5, "BEEF-vdW": -2.8}, "energy_per_area_in_rev-vdW-DF2_eV_per_nm²": -10.4, "change_of_work_function_eV": {"rev-vdW-DF2": 2.24, "r²SCAN+rVV10": 2.36, "optB88-vdW": 2.3, "BEEF-vdW": 2.41}, "work_function_of_the_clean_slab_eV": {"rev-vdW-DF2": 3.2, "r²SCAN+rVV10": 2.8, "optB88-vdW": 3.2, "BEEF-vdW": 3.16}, "tilt_of_each_tail_degrees": [30, 30], "thickness_Å": 15.3, "gauche_bonds_within_the_cell's_tails": 0, "each_molecule's_bonds_to_the_face_Å": ["O–Ti 2.06, O–Ti 2.07", "O–Ti 2.08, O–Ti 2.10"], "packings_relaxed_with_the_potential": 78, "DFT's_other_packings_above_it_eV_per_molecule": [0.01, 0.05]}, {"molecules_per_nm²": 3.2, "area_per_molecule_Å²": 31.2, "molecules_in_the_cell": 2, "k_points": "5×6", "energy_of_the_equation_per_molecule_eV": {"rev-vdW-DF2": -2.86, "r²SCAN+rVV10": -3.28, "optB88-vdW": -3.47, "BEEF-vdW": -2.9}, "energy_per_area_in_rev-vdW-DF2_eV_per_nm²": -9.2, "change_of_work_function_eV": {"rev-vdW-DF2": 2.03, "r²SCAN+rVV10": 2.15, "optB88-vdW": 2.07, "BEEF-vdW": 2.18}, "work_function_of_the_clean_slab_eV": {"rev-vdW-DF2": 3.18, "r²SCAN+rVV10": 2.79, "optB88-vdW": 3.19, "BEEF-vdW": 3.14}, "tilt_of_each_tail_degrees": [34, 34], "thickness_Å": 14.7, "gauche_bonds_within_the_cell's_tails": 0, "each_molecule's_bonds_to_the_face_Å": ["O–Ti 2.07, O–Ti 2.10", "O–Ti 2.08, O–Ti 2.09"], "packings_relaxed_with_the_potential": 80, "DFT's_other_packings_above_it_eV_per_molecule": [0.01, 0.03]}, {"molecules_per_nm²": 2.8, "area_per_molecule_Å²": 35.7, "molecules_in_the_cell": 1, "k_points": "7×7", "energy_of_the_equation_per_molecule_eV": {"rev-vdW-DF2": -2.83, "r²SCAN+rVV10": -3.21, "optB88-vdW": -3.44, "BEEF-vdW": -2.87}, "energy_per_area_in_rev-vdW-DF2_eV_per_nm²": -7.9, "change_of_work_function_eV": {"rev-vdW-DF2": 0.86, "r²SCAN+rVV10": 0.96, "optB88-vdW": 0.9, "BEEF-vdW": 1.0}, "work_function_of_the_clean_slab_eV": {"rev-vdW-DF2": 3.2, "r²SCAN+rVV10": 2.8, "optB88-vdW": 3.2, "BEEF-vdW": 3.15}, "tilt_of_each_tail_degrees": [48], "thickness_Å": 13.1, "gauche_bonds_within_the_cell's_tails": 0, "each_molecule's_bonds_to_the_face_Å": ["O–Ti 2.07, O–Ti 2.09"], "packings_relaxed_with_the_potential": 80, "DFT's_other_packings_above_it_eV_per_molecule": [0.0, 0.03]}], "between_the_densities": {"molecules_per_nm²_with_the_lowest_energy_per_molecule": {"rev-vdW-DF2": 3.2, "r²SCAN+rVV10": 3.74, "optB88-vdW": 3.74, "BEEF-vdW": 3.2}, "one_density_is_within_0.05_eV_of_the_lowest_in_every_method": false, "energy_of_each_added_molecule_eV": {"from 2.80 to 3.20 per nm²": {"rev-vdW-DF2": -3.1, "r²SCAN+rVV10": -3.7, "optB88-vdW": -3.6, "BEEF-vdW": -3.1}, "from 3.20 to 3.74 per nm²": {"rev-vdW-DF2": -2.4, "r²SCAN+rVV10": -3.6, "optB88-vdW": -3.7, "BEEF-vdW": -2.2}}, "note": "An added molecule's energy is a small difference between two layers, which magnifies their errors several times."}, "structure_of_one_layer": {"molecules_per_nm²": 3.2, "cell_Å": [[-5.799, 7.456, 0.0], [-5.799, -3.314, 0.0], [0.0, 0.0, 42.0]], "atoms_Å": ["Ti -6.21 -1.24 1.00 held", "N -4.14 -0.83 1.00 held", "Ti -4.14 -0.83 3.11 held", "N -2.07 -0.41 3.11 held", "Ti -2.05 -0.39 5.22", "N 0.00 0.00 5.25", "Ti -0.01 -0.00 7.37", "N -2.90 3.74 7.38", "Ti -4.56 1.24 1.00 held", "N -2.49 1.66 1.00 held", "Ti -2.49 1.66 3.11 held", "N -6.21 -1.24 3.11 held", "Ti -6.23 -1.23 5.23", "N -4.14 -0.82 5.24", "Ti -4.14 -0.83 7.22", "N -7.07 2.91 7.31", "Ti -9.53 4.56 1.00 held", "N -7.46 4.97 1.00 held", "Ti -7.46 4.97 3.11 held", "N -5.38 5.38 3.11 held", "Ti -5.38 5.38 5.23", "N -9.11 2.48 5.25", "Ti -9.13 2.49 7.24", "N -6.19 -1.22 7.31", "Ti -2.07 -0.41 1.00 held", "N 0.00 0.00 1.00 held", "Ti 0.00 0.00 3.11 held", "N -9.53 4.56 3.11 held", "Ti -9.55 4.55 5.23", "N -7.46 4.97 5.24", "Ti -7.46 4.97 7.22", "N -4.53 1.22 7.33", "Ti -7.04 2.90 1.00 held", "N -4.97 3.31 1.00 held", "Ti -4.97 3.31 3.11 held", "N -2.90 3.73 3.11 held", "Ti -2.90 3.71 5.24", "N -6.63 0.83 5.26", "Ti -6.62 0.85 7.38", "N -9.52 4.56 7.38", "Ti -5.38 5.38 1.00 held", "N -9.11 2.49 1.00 held", "Ti -9.11 2.49 3.11 held", "N -7.04 2.90 3.11 held", "Ti -7.03 2.88 5.22", "N -4.97 3.32 5.26", "Ti -4.97 3.30 7.38", "N -2.08 -0.44 7.32", "Ti -2.90 3.73 1.00 held", "N -6.63 0.83 1.00 held", "Ti -6.63 0.83 3.11 held", "N -4.56 1.24 3.11 held", "Ti -4.55 1.26 5.23", "N -2.49 1.66 5.27", "Ti -2.47 1.65 7.39", "N -5.40 5.39 7.37", "O -6.46 1.16 9.46", "C -5.91 2.17 10.02", "O -5.24 3.07 9.41", "C -6.08 2.35 11.51", "C -4.73 2.66 12.17", "C -4.90 3.14 13.60", "F -5.78 2.34 14.29", "F -5.42 4.43 13.62", "C -3.55 3.16 14.37", "F -3.10 1.86 14.44", "F -2.65 3.88 13.61", "C -3.55 3.75 15.82", "F -3.59 5.12 15.72", "F -4.67 3.32 16.47", "C -2.30 3.33 16.65", "F -2.51 2.06 17.13", "F -1.20 3.32 15.84", "C -1.99 4.27 17.87", "F -1.36 5.39 17.39", "F -3.15 4.65 18.46", "C -1.07 3.59 18.95", "F -1.86 2.83 19.76", "F -0.17 2.78 18.32", "C -0.28 4.61 19.83", "F 0.76 5.11 19.10", "F -1.11 5.63 20.19", "C 0.32 3.99 21.14", "F -0.65 3.76 22.05", "F 1.20 4.86 21.67", "F 0.96 2.83 20.87", "H -6.54 1.46 11.95", "H -6.77 3.20 11.66", "H -4.20 3.44 11.61", "H -4.10 1.76 12.18", "O -0.23 0.26 9.42", "C -1.12 0.97 10.01", "O -2.15 1.46 9.45", "C -0.91 1.28 11.47", "C 0.48 0.91 11.99", "C 0.71 1.56 13.34", "F -0.30 1.21 14.20", "F 0.68 2.94 13.20", "C 2.06 1.20 14.04", "F 2.27 -0.15 13.93", "F 3.08 1.84 13.37", "C 2.11 1.59 15.56", "F 1.61 2.85 15.69", "F 1.31 0.71 16.24", "C 3.53 1.57 16.22", "F 4.18 0.43 15.85", "F 4.23 2.64 15.77", "C 3.46 1.60 17.80", "F 2.55 2.54 18.18", "F 3.03 0.37 18.21", "C 4.80 1.92 18.54", "F 5.69 0.92 18.25", "F 5.30 3.11 18.09", "C 4.66 2.04 20.10", "F 4.10 3.25 20.39", "F 3.87 1.05 20.60", "C 6.03 1.97 20.87", "F 6.54 0.72 20.84", "F 5.82 2.31 22.16", "F 6.93 2.83 20.34", "H -1.69 0.76 12.05", "H -1.11 2.36 11.59", "H 1.27 1.27 11.30", "H 0.60 -0.18 12.09"]}, "run_times": ["rev-vdW-DF2 relaxation of a molecule in VASP, with the learned potential PET-MAD-S choosing the steps, 2 runs (35 atoms): 858 to 1,319 s each on 32 vCPUs (AMD EPYC).", "single points of a molecule in VASP, in rev-vdW-DF2, optB88-vdW, BEEF-vdW (35 atoms): 770 s on 32 vCPUs (Intel Xeon).", "single points of a molecule in VASP, in r²SCAN+rVV10 (35 atoms): 726 s on 32 vCPUs (AMD EPYC).", "rev-vdW-DF2 relaxation of a molecule in VASP, with the learned potential PET-MAD-S choosing the steps (2 atoms): 160 s on 8 vCPUs (AMD EPYC).", "single points of a molecule in VASP, in rev-vdW-DF2, optB88-vdW, BEEF-vdW (2 atoms): 206 s on 8 vCPUs (AMD EPYC).", "single points of a molecule in VASP, in r²SCAN+rVV10 (2 atoms): 183 s on 8 vCPUs (AMD EPYC).", "search over packings with the learned potential PET-MAD-S and D3, 2 runs (116 to 124 atoms): 697 to 748 s each on 32 vCPUs (AMD EPYC).", "rev-vdW-DF2 relaxation in VASP, with the learned potential PET-MAD-S choosing the steps, 11 runs (56 to 124 atoms): 2,001 to 14,294 s each on 32 vCPUs (AMD EPYC, Intel Xeon).", "rev-vdW-DF2 relaxation in VASP, with the learned potential PET-MAD-S choosing the steps, 6 runs (32 to 48 atoms): 1,388 to 3,061 s each on 16 vCPUs (AMD EPYC).", "single points in VASP, in rev-vdW-DF2, optB88-vdW, BEEF-vdW, 6 runs (56 to 124 atoms): 3,229 to 8,230 s each on 32 vCPUs (AMD EPYC, Intel Xeon).", "single points in VASP, in rev-vdW-DF2, optB88-vdW, BEEF-vdW, 4 runs (32 to 48 atoms): 2,397 to 7,502 s each on 16 vCPUs (AMD EPYC, Intel Xeon).", "single points in VASP, in r²SCAN+rVV10, 6 runs (32 to 124 atoms): 3,433 to 16,238 s each on 32 vCPUs (AMD EPYC).", "single points in VASP, in rev-vdW-DF2, with spin, 3 runs (66 to 124 atoms): 1,258 to 4,951 s each on 32 vCPUs (AMD EPYC, Intel Xeon).", "search over packings with the learned potential PET-MAD-S and D3 (66 atoms): 277 s on 16 vCPUs (Intel Xeon)."]}